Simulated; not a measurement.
{"property": "segregation of a dopant, solute or vacancy to a planar fault", "host": "ZnO", "host_structure": "wurtzite", "fault": "prismatic stacking fault on (1 1 -2 0), with a shift of 1/2[1 -1 0 1]", "guest": "I on a site of O, at a charge of +1", "series": ["Guests on sites of O at the prismatic stacking fault on (1 1 -2 0), with a shift of 1/2[1 -1 0 1] in wurtzite ZnO"], "definition": "A segregation energy is that of the cell with the guest at a site, less that with it at the reference, 12.2 Å from the fault's middle. A negative one means that the fault binds the guest. The cell has a uniform background of opposite charge, and no free carriers. The record is for this charge alone, which needn't be the stable one.", "method": "r²SCAN, with plane waves and PAW, in a fixed periodic cell of 240 sites, in which the faults lie 24 Å apart and the guest 10.4 Å from its images. The learned potential PET-MAD, which knows no charge, relaxed 24 starts, with the guest or its neighbours pushed off each site. r²SCAN relaxed every atom, from each ideal site and from a form off it, shaken and without symmetry. The plane waves faded out smoothly about a cutoff of 540 eV, with Gaussian smearing of 0.01 eV, and energies are taken to zero width. The k-mesh was 2×2×1, shifted off Γ. The DFT code's search for lower electronic states ran on each final structure, and included magnetic ones. HSE06 and PBEsol repeated the main sites as single points on r²SCAN's structures, at 510 and 510 eV. The structures were scaled by 0.999 for PBEsol, which brings the pure host to that functional's own volume. There is no spin–orbit coupling, and no vibration or temperature. Neighbours are listed out to 2.40 Å, or to 1.22 times the nearest one's distance if that is more.", "known_errors": "No segregation energy has been checked against a measurement. Wider or longer cells moved ten guests' energies by 0.003 eV (3%) on average, and at most by 0.019. A search with about three times the starts, and harder shakes, changed one of 32 cases drawn at random by over 0.01 eV: an interstitial H, by 0.08. None of those guests had a lone pair.", "segregation_energy_on_the_site_nearest_the_fault's_middle_eV": {"r2SCAN": -0.652, "HSE06": -0.645, "PBEsol": -0.583}, "agreement": "The methods agree on the sign. They span 0.069, or 11% of their mean size.", "sites": [{"height_ang": -0.93, "segregation_energy_eV": {"r2SCAN": -0.652, "HSE06": -0.645, "PBEsol": -0.583}, "r2SCAN": {"without_the_guest": {"neighbours_ang": "1 Zn at 1.936, 1 Zn at 1.970, 1 Zn at 1.975, 1 Zn at 2.062", "bader_charge_e": -1.29}, "neighbours_ang": "2 Zn at 2.586, 1 Zn at 2.673, 1 Zn at 3.026, 1 O at 3.045, 1 Zn at 3.104", "move_off_the_site_ang": 0.76, "bader_charge_e": -0.44, "gap_on_a_mesh_that_misses_the_band_edges_eV": 2.01}}, {"height_ang": -2.54, "segregation_energy_eV": {"r2SCAN": 0.168, "HSE06": 0.194, "PBEsol": 0.175}, "r2SCAN": {"without_the_guest": {"neighbours_ang": "1 Zn at 1.932, 2 Zn at 1.973, 1 Zn at 1.976", "bader_charge_e": -1.29}, "neighbours_ang": "1 Zn at 2.498, 1 Zn at 2.587, 1 Zn at 2.599, 1 Zn at 2.619", "move_off_the_site_ang": 0.08, "bader_charge_e": -0.38, "gap_on_a_mesh_that_misses_the_band_edges_eV": 2.01}}, {"height_ang": 4.15, "segregation_energy_eV": {"r2SCAN": -0.036}, "r2SCAN": {"without_the_guest": {"neighbours_ang": "2 Zn at 1.969, 2 Zn at 1.976", "bader_charge_e": -1.29}, "neighbours_ang": "2 Zn at 2.577, 1 Zn at 2.610, 1 Zn at 2.628", "move_off_the_site_ang": 0.06, "bader_charge_e": -0.41, "gap_on_a_mesh_that_misses_the_band_edges_eV": 1.99}}, {"height_ang": -5.77, "segregation_energy_eV": {"r2SCAN": -0.009}, "r2SCAN": {"without_the_guest": {"neighbours_ang": "3 Zn at 1.970, 1 Zn at 1.979", "bader_charge_e": -1.29}, "neighbours_ang": "2 Zn at 2.581, 1 Zn at 2.588, 1 Zn at 2.632", "move_off_the_site_ang": 0.05, "bader_charge_e": -0.4, "gap_on_a_mesh_that_misses_the_band_edges_eV": 1.98}}, {"height_ang": 10.62, "segregation_energy_eV": {"r2SCAN": 0.001}, "r2SCAN": {"without_the_guest": {"neighbours_ang": "3 Zn at 1.971, 1 Zn at 1.979", "bader_charge_e": -1.29}, "neighbours_ang": "3 Zn at 2.582, 1 Zn at 2.632", "move_off_the_site_ang": 0.06, "bader_charge_e": -0.4, "gap_on_a_mesh_that_misses_the_band_edges_eV": 1.94}}, {"height_ang": 12.24, "role": "the reference", "stands_at_eV": 0.0, "r2SCAN": {"without_the_guest": {"neighbours_ang": "3 Zn at 1.971, 1 Zn at 1.979", "bader_charge_e": -1.29}, "neighbours_ang": "3 Zn at 2.582, 1 Zn at 2.632", "move_off_the_site_ang": 0.06, "bader_charge_e": -0.4, "gap_on_a_mesh_that_misses_the_band_edges_eV": 1.94}}], "clean_fault_r2SCAN": {"energy_mJ_per_m2": 522, "expansion_along_the_normal_ang": 0.215, "volume_for_each_site_ang3": 11.92}, "perfect_crystal_r2SCAN": {"space_group": "P6_3mc (186)", "unstrained_cell_to_which_the_indices_refer": {"a_ang": 3.236, "b_ang": 3.236, "c_ang": 5.212, "alpha": 90.0, "beta": 90.0, "gamma": 120.0}, "bulk_modulus_at_fixed_shape_and_sites_GPa": 150, "unstrained_gap_eV": 1.26}, "structures_r2SCAN": {"about": "The atoms are those nearest the guest, in Å from it, with z along the fault's normal.", "cell_ang": [[10.423, 0.0, 0.0], [0.0, 11.208, 0.0], [-2.606, 0.0, 24.482]], "at_a_height_of_-0.93_ang": ["I 0.000 0.000 0.000", "Zn -0.916 0.485 -2.369", "Zn -0.973 -1.073 2.142", "Zn 2.560 -0.712 -0.292", "Zn -0.759 -2.924 -0.177", "O -0.081 2.233 -2.069", "Zn -0.667 3.010 -0.358", "O -0.087 -2.783 1.625", "O 2.697 -0.786 1.657", "O 2.655 0.216 -1.958", "O -0.068 2.951 1.561", "O -0.071 0.113 3.341", "O -2.830 -0.818 1.668", "Zn -3.294 -0.749 -0.289", "O -2.795 0.189 -1.941", "Zn 1.905 2.058 -1.944"], "at_the_reference": ["I 0.000 0.000 0.000", "Zn -0.925 -2.408 0.000", "Zn -0.932 1.182 2.099", "Zn -0.932 1.182 -2.099", "Zn 2.632 -0.015 0.001", "O 2.663 0.954 1.688", "O 2.663 0.954 -1.687", "Zn -3.306 -0.014 -0.001", "O 2.663 -1.962 0.000", "O -0.087 2.879 1.702", "O -0.087 2.879 -1.702", "O -0.083 -2.914 1.663", "O -0.083 -2.914 -1.663", "O -0.078 0.005 3.364", "O -0.078 0.005 -3.364", "O -2.816 0.946 1.675", "O -2.817 0.946 -1.676", "O -2.815 -1.947 -0.001"]}, "run_times": ["r²SCAN relaxation of the perfect crystal, in the DFT code (4 atoms): 13 s on 8 vCPUs (AMD EPYC).", "a search of a boundary's structures on the learned potential PET-MAD (60 atoms): 88 s on 16 vCPUs (AMD EPYC).", "r²SCAN relaxation of a fault, with single points of it and of the perfect crystal, in the DFT code (60 atoms): 965 s on 16 vCPUs (Intel Xeon).", "a search of a guest's sites and forms on the learned potential PET-MAD (240 atoms): 348 s on 16 vCPUs (AMD EPYC).", "r²SCAN runs of the wide cell without a guest, in the DFT code, 2 runs (240 atoms): 50 to 194 s each on 16 vCPUs (AMD EPYC, Intel Xeon).", "r²SCAN relaxation and single point of a guest at one site, in the DFT code, 12 runs (240 atoms): 327 to 1,510 s each on 16 vCPUs (AMD EPYC, Intel Xeon).", "HSE06 single points on r²SCAN's structures, in the DFT code (240 atoms): 94 s on one H100.", "PBEsol search for the perfect crystal's volume, in the DFT code (4 atoms): 4 s on 8 vCPUs (AMD EPYC).", "PBEsol single points on r²SCAN's structures, in the DFT code, 3 runs (240 atoms): 333 to 380 s each on 16 vCPUs (AMD EPYC, Intel Xeon 6975P-C)."]}